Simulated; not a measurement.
{"material": "Fm-3m AgBr(100) on C2/m In₂Si₂O₇(110)", "family": "junctions of semiconductors and insulators", "design": {"substrate": "In2Si2O7", "film": "AgBr", "fit": 1}, "method": "One abrupt interface between two stoichiometric slabs in vacuum, at 0 K, with the film strained to the substrate. Indices are on the axes of each space group's standard setting. Each crystal was relaxed beforehand in r²SCAN+rVV10 in VASP. The learned potential PET-MAD ranked its faces and endings, and with D3 chose the arrangement, and but for magnetic metals and some other magnets set the film's thinning and inner displacements and each slab's far face, which DFT holds as they are. r²SCAN+rVV10 in our DFT code (PAW, 480 eV, dipole correction) relaxed up to 6 Å on each side of the interface, and the same atoms of each slab alone, for up to three pairs of endings. The values are those of the pair with the highest work of separation less the cost of its two cuts, which is the potential's less what the bare slabs gain in DFT. Band edges are those of the unstrained bulk crystals in HSE06, plus any spin–orbit shift from r²SCAN in VASP, lined up by the atoms' potentials in each slab's middle, and followed to the interface along any field there.", "check_against_measurements": {"summary": "The valence offsets were compared with published measurements on 103 pairs, whatever face was measured, and the conduction offsets on 40, many of them derived from measured gaps. They were 0.91 and 0.93 eV off (root mean square). Half of the valence offsets were within 0.38 eV, but 19 missed by over 1 eV, and the worst by 3.9 eV. Sorted afterwards, those with a face that is said to be made neutral by a partly filled plane, or with a warning of a field, did no better than predicting no change, and those with a gap of over 6 eV were about 1.2 eV off. The work and the dipole are unchecked. About a fifth of the library was added after this comparison: most of its magnets, ordered alloys and semimetals, every crystal of over 24 atoms, and those with Pr, Nd or a noble gas.", "properties": {"valence offset": {"bar": "missed, with a mean error in a change of 0.92 eV, against a bar of 0.35 and 1.76 for predicting no change", "least_change_taken_as_resolved": "0.95 eV"}, "conduction offset": {"bar": "missed, with a mean error in a change of 0.70 eV, against a bar of 0.35 and 1.42 for predicting no change", "least_change_taken_as_resolved": "0.95 eV"}}}, "known_limit": "Our DFT code often warns that a k-mesh, which is shifted off Γ, lacks the crystal's symmetry. For 107 bulk crystals with that warning, the HSE06 gaps were within 0.1 eV of VASP's. Its effect on the slabs is untested.", "warnings": ["Nothing tests how far the two crystals would react in time, or whether this interface could be grown. Other faces, endings or oxygen contents can give very different values."], "caution": "Some of these results are doubtful; see the notes after them.", "substrate": {"formula": "In2Si2O7", "space_group": "C2/m", "lattice_lengths_A": [6.643, 8.621, 4.704], "face": "(110)", "cells_in_the_ending": 1, "outer_planes_before_relaxing": "O₂, In at 0.4 Å, Si at 0.9 Å, O at 1.6 Å", "on_the_relaxed_bare_face": "each element's outermost atom lies at a depth of 0.0 Å for O, 0.7 Å for In and 0.9 Å for Si", "hse06_gap_eV": 4.78, "r2scan_rvv10_gap_without_spin_orbit_coupling_eV": 3.6, "spin_orbit_coupling_included": true, "bare_ionisation_energy_eV": 8.75, "bare_electron_affinity_eV": 3.97}, "film": {"formula": "AgBr", "space_group": "Fm-3m", "lattice_lengths_A": [5.74, 5.74, 5.74], "face": "(100)", "cells_in_the_ending": 1, "outer_planes_before_relaxing": "AgBr, AgBr at 2.9 Å", "on_the_relaxed_bare_face": "each element's outermost atom lies at a depth of 0.0 Å for Br and 0.6 Å for Ag", "note": "The lattice lengths are the unstrained crystal's, and the bare levels the strained film's.", "hse06_gap_eV": 1.94, "r2scan_rvv10_gap_without_spin_orbit_coupling_eV": 1.24, "spin_orbit_coupling_included": true, "bare_ionisation_energy_eV": 6.35, "bare_electron_affinity_eV": 4.4}, "fit": "6 cells of AgBr(100) on 4 of In₂Si₂O₇(110), with [03-1] along [001], in 101.5 Å² and 272 atoms; the film is strained by +4.7% and −2.0% in the plane and −0.7% along its normal", "values": {"valence_offset_eV": 2.35, "conduction_offset_eV": -0.49, "work_of_separation_J_per_m2": 0.59, "shortest_distance_across_A": 2.44, "interface_dipole_eV": -0.05, "alignment": "straddling (type I), with the lower conduction edge in AgBr and the higher valence edge in AgBr"}, "standard_errors": {}, "definitions": {"valence_offset_eV": "The film's valence edge less the substrate's.", "conduction_offset_eV": "The film's conduction edge less the substrate's.", "work_of_separation_J_per_m2": "The energy to part the interface into two relaxed slabs, with the film still strained.", "shortest_distance_across_A": "The shortest distance between an atom of the substrate and one of the film.", "interface_dipole_eV": "How far joining raises the film's levels against the substrate's, from where a common vacuum level puts them."}, "search": ["the learned potential PET-MAD, with D3's dispersion, relaxed 32 placings, and has a work of separation of 0.55 J/m² for this one", "In₂Si₂O₇ ends, before relaxing and in one cell of its face, in O₂, In at 0.4 Å, Si at 0.9 Å, O at 1.6 Å", "AgBr ends, before relaxing and in one cell of its face, in AgBr, AgBr at 2.9 Å"], "other_endings": [], "bonding": "shortest distance across 2.44 Å (Ag–O, the film's atom first); contacts within 1.17 times their covalent radii and 0.7 Å of both atoms' shortest: Ag–O 2.0 per nm² at 2.44 Å, Br–In 3.9 per nm² at 2.84–3.01 Å, Ag–In 1.0 per nm² at 3.31 Å", "structure": {"cell_A": [[-9.408, 0.0, 0.0], [-3.236, -10.784, 0.0], [0.0, 0.0, 56.0]], "symbols": "O O In Si O O O Si In O O O O In Si O O O Si In O O O O In Si O O O Si In O O O O In Si O O O Si In O O O O In Si O O O Si In O O O O In Si O O O Si In O O O O In Si O O O Si In O O O O In Si O O O Si In O O O O In Si O O O Si In O O O O In Si O O O Si In O O O O In Si O O O Si In O O O O In Si O O O Si In O O O O In Si O O O Si In O O O O In Si O O O Si In O O O O In Si O O O Si In O O O O In Si O O O Si In O O Ag Br Ag Br Ag Br Ag Br Ag Br Ag Br Ag Br Ag Br Ag Br Ag Br Ag Br Ag Br Ag Br Ag Br Ag Br Ag Br Ag Br Ag Br Ag Br Ag Br Ag Br Ag Br Ag Br Ag Br Ag Br Ag Br Ag Br Ag Br Ag Br Ag Br Ag Br Ag Br Ag Br Ag Br Ag Br Ag Br Ag Br Ag Br Ag Br Ag Br Ag Br Ag Br Ag Br Ag Br Ag Br Ag Br Ag Br Ag Br", "substrate_atoms": 176, "positions_from_the_learned_potential_A": [[-6.03, -5.01, 7.11], [-9.09, -2.76, 6.89], [-7.7, -1.39, 7.58], [-5.28, -3.75, 7.83], [-6.39, -2.75, 8.58], [-4.32, -4.34, 9.01], [-8.36, -1.13, 9.54], [-8.5, -5.31, 10.19], [-6.91, -2.4, 10.65], [-5.8, -0.57, 10.98], [-7.61, -4.34, 11.15], [-5.49, -3.16, 12.2], [-8.08, -1.48, 12.21], [-6.17, -5.12, 12.64], [-4.57, -2.14, 13.09], [-5.49, -1.01, 13.82], [-8.52, -3.0, 14.23], [-6.86, -4.99, 14.64], [-7.78, -3.86, 15.37], [-6.17, -0.88, 15.82], [-4.27, -4.52, 16.25], [-6.86, -2.84, 16.26], [-4.75, -1.66, 17.38], [-6.61, -5.37, 17.39], [-5.44, -3.62, 17.82], [-8.54, -0.64, 18.27], [-8.72, -4.9, 19.0], [-7.79, -1.5, 19.41], [-6.12, -3.49, 19.82], [-7.05, -2.36, 20.55], [-4.7, -4.77, 21.0], [-8.24, -3.02, 21.43], [-6.12, -1.34, 21.44], [-8.71, -0.14, 22.48], [-5.82, -3.92, 22.68], [-4.7, -2.1, 22.99], [-7.09, -4.59, 23.45], [-7.94, -3.41, 24.18], [-6.54, -5.67, 24.53], [-5.25, -1.7, 25.06], [-6.36, -0.7, 25.77], [-8.7, -3.09, 26.12], [-7.31, -1.63, 26.73], [-4.99, -4.84, 26.49], [-10.73, -5.01, 7.11], [-4.39, -2.76, 6.89], [-3.0, -1.39, 7.58], [-9.99, -3.75, 7.83], [-1.68, -2.75, 8.58], [-9.03, -4.34, 9.01], [-3.66, -1.13, 9.54], [-3.8, -5.31, 10.19], [-2.2, -2.4, 10.65], [-1.1, -0.57, 10.98], [-2.9, -4.34, 11.15], [-10.19, -3.16, 12.2], [-3.37, -1.48, 12.21], [-10.88, -5.12, 12.64], [-9.27, -2.14, 13.09], [-0.78, -1.01, 13.82], [-3.82, -3.0, 14.23], [-2.15, -4.99, 14.64], [-3.08, -3.86, 15.37], [-1.47, -0.88, 15.82], [-8.97, -4.52, 16.25], [-2.15, -2.84, 16.26], [-9.46, -1.66, 17.38], [-1.9, -5.37, 17.39], [-10.14, -3.62, 17.82], [-3.83, -0.64, 18.27], [-4.02, -4.9, 19.0], [-3.09, -1.5, 19.41], [-1.42, -3.49, 19.82], [-2.34, -2.36, 20.55], [-9.41, -4.77, 21.0], [-3.54, -3.02, 21.43], [-1.42, -1.34, 21.44], [-4.0, -0.16, 22.48], [-10.54, -3.9, 22.66], [-9.39, -2.1, 22.96], [-2.39, -4.55, 23.45], [-3.29, -3.39, 24.19], [-1.81, -5.56, 24.57], [-9.93, -1.78, 25.0], [-1.59, -0.76, 25.75], [-4.0, -3.02, 26.16], [-2.43, -1.75, 26.76], [-9.49, -4.97, 26.5], [-5.29, -10.41, 7.11], [-8.36, -8.15, 6.89], [-6.97, -6.78, 7.58], [-4.55, -9.14, 7.83], [-5.65, -8.14, 8.58], [-3.59, -9.73, 9.01], [-7.63, -6.52, 9.54], [-7.77, -10.7, 10.19], [-6.17, -7.8, 10.65], [-5.07, -5.96, 10.98], [-6.87, -9.73, 11.15], [-4.75, -8.55, 12.2], [-7.34, -6.87, 12.21], [-5.44, -10.51, 12.64], [-3.83, -7.53, 13.09], [-4.75, -6.4, 13.82], [-7.79, -8.39, 14.23], [-6.12, -10.38, 14.64], [-7.05, -9.25, 15.37], [-5.44, -6.27, 15.82], [-3.54, -9.91, 16.25], [-6.12, -8.23, 16.26], [-4.02, -7.05, 17.38], [-5.87, -10.76, 17.39], [-4.7, -9.01, 17.82], [-7.8, -6.03, 18.27], [-7.99, -10.29, 19.0], [-7.06, -6.89, 19.41], [-5.39, -8.88, 19.82], [-6.31, -7.75, 20.55], [-3.97, -10.16, 21.0], [-7.51, -8.41, 21.43], [-5.39, -6.73, 21.44], [-8.0, -5.53, 22.48], [-5.06, -9.33, 22.69], [-3.95, -7.48, 22.98], [-6.34, -9.99, 23.44], [-7.21, -8.78, 24.12], [-2.62, -0.2, 24.63], [-4.39, -7.12, 25.06], [-5.55, -6.16, 25.71], [-7.84, -8.52, 26.07], [-6.39, -7.17, 26.71], [-4.05, -10.31, 26.46], [-10.0, -10.41, 7.11], [-3.65, -8.15, 6.89], [-2.26, -6.78, 7.58], [-9.25, -9.14, 7.83], [-10.36, -8.14, 8.58], [-8.29, -9.73, 9.01], [-2.92, -6.52, 9.54], [-12.47, -10.7, 10.19], [-10.88, -7.8, 10.65], [-9.77, -5.96, 10.98], [-11.58, -9.73, 11.15], [-9.46, -8.55, 12.2], [-2.64, -6.87, 12.21], [-10.14, -10.51, 12.64], [-8.54, -7.53, 13.09], [-9.46, -6.4, 13.82], [-3.09, -8.39, 14.23], [-10.83, -10.38, 14.64], [-11.75, -9.25, 15.37], [-10.14, -6.27, 15.82], [-8.24, -9.91, 16.25], [-10.83, -8.23, 16.26], [-8.72, -7.05, 17.38], [-10.58, -10.76, 17.39], [-9.41, -9.01, 17.82], [-3.1, -6.03, 18.27], [-3.29, -10.29, 19.0], [-2.35, -6.89, 19.41], [-10.09, -8.88, 19.82], [-11.02, -7.75, 20.55], [-8.67, -10.16, 21.0], [-2.8, -8.41, 21.43], [-10.09, -6.73, 21.44], [-3.29, -5.52, 22.5], [-9.78, -9.31, 22.64], [-8.66, -7.48, 22.95], [-11.06, -9.93, 23.42], [-11.9, -8.73, 24.12], [-7.29, -0.12, 24.6], [-9.16, -7.2, 25.01], [-10.25, -6.17, 25.71], [-3.1, -8.53, 26.12], [-11.13, -7.09, 26.73], [-8.89, -10.23, 26.56], [-11.28, -8.83, 48.84], [-10.47, -6.14, 49.11], [-10.47, -6.14, 46.27], [-11.28, -8.83, 46.07], [-11.3, -8.84, 43.28], [-10.49, -6.14, 43.28], [-10.49, -6.14, 40.43], [-11.3, -8.84, 40.43], [-11.3, -8.84, 37.58], [-10.49, -6.14, 37.58], [-10.49, -6.14, 34.73], [-11.3, -8.84, 34.73], [-11.43, -8.74, 31.77], [-10.46, -6.13, 32.0], [-10.43, -5.76, 28.77], [-11.64, -9.26, 28.98], [-5.55, -10.63, 48.84], [-4.74, -7.93, 49.11], [-4.74, -7.94, 46.27], [-5.55, -10.63, 46.07], [-5.56, -10.64, 43.28], [-4.75, -7.94, 43.28], [-4.75, -7.94, 40.43], [-5.56, -10.64, 40.43], [-5.56, -10.64, 37.58], [-4.75, -7.94, 37.58], [-4.75, -7.94, 34.73], [-5.56, -10.64, 34.73], [-5.51, -10.64, 31.55], [-4.87, -8.01, 31.94], [-5.03, -7.62, 28.73], [-6.31, -9.88, 28.81], [-5.99, -1.65, 48.84], [-8.42, -9.73, 49.11], [-8.41, -9.73, 46.27], [-5.99, -1.64, 46.07], [-6.0, -1.65, 43.28], [-8.43, -9.74, 43.28], [-8.43, -9.74, 40.43], [-6.0, -1.65, 40.43], [-6.0, -1.65, 37.58], [-8.43, -9.74, 37.58], [-8.43, -9.74, 34.73], [-6.0, -1.65, 34.73], [-6.02, -1.62, 31.66], [-8.57, -9.83, 31.89], [-8.97, -9.49, 29.03], [-4.99, -2.38, 28.74], [-9.67, -3.44, 48.84], [-8.86, -0.75, 49.11], [-8.85, -0.75, 46.27], [-9.66, -3.44, 46.07], [-9.68, -3.45, 43.28], [-8.87, -0.75, 43.28], [-8.87, -0.75, 40.43], [-9.68, -3.45, 40.43], [-9.68, -3.45, 37.58], [-8.87, -0.75, 37.58], [-8.87, -0.75, 34.73], [-9.68, -3.45, 34.73], [-9.56, -3.49, 31.82], [-8.86, -0.75, 31.92], [-7.4, -1.0, 29.06], [-9.28, -3.02, 28.93], [-3.93, -5.24, 48.84], [-3.12, -2.54, 49.11], [-3.12, -2.54, 46.27], [-3.93, -5.24, 46.07], [-3.94, -5.25, 43.28], [-3.14, -2.55, 43.28], [-3.14, -2.55, 40.43], [-3.94, -5.25, 40.43], [-3.94, -5.25, 37.58], [-3.14, -2.55, 37.58], [-3.14, -2.55, 34.73], [-3.94, -5.25, 34.73], [-3.92, -5.2, 31.96], [-2.95, -2.47, 31.87], [-2.19, -1.64, 29.16], [-3.56, -5.58, 29.32], [-7.61, -7.04, 48.84], [-6.8, -4.34, 49.11], [-6.79, -4.34, 46.27], [-7.61, -7.04, 46.07], [-7.62, -7.04, 43.28], [-6.81, -4.35, 43.28], [-6.81, -4.35, 40.43], [-7.62, -7.04, 40.43], [-7.62, -7.04, 37.58], [-6.81, -4.35, 37.58], [-6.81, -4.35, 34.73], [-7.62, -7.04, 34.73], [-7.61, -7.04, 31.96], [-6.7, -4.21, 31.86], [-6.31, -4.8, 28.63], [-8.04, -6.72, 29.31]], "relaxed_positions_A": [[-6.03, -5.01, 7.11], [-9.09, -2.76, 6.89], [-7.7, -1.39, 7.58], [-5.28, -3.75, 7.83], [-6.39, -2.75, 8.58], [-4.32, -4.34, 9.01], [-8.36, -1.13, 9.54], [-8.5, -5.31, 10.19], [-6.91, -2.4, 10.65], [-5.8, -0.57, 10.98], [-7.61, -4.34, 11.15], [-5.49, -3.16, 12.2], [-8.08, -1.48, 12.21], [-6.17, -5.12, 12.64], [-4.57, -2.14, 13.09], [-5.49, -1.01, 13.82], [-8.52, -3.0, 14.23], [-6.86, -4.99, 14.64], [-7.78, -3.86, 15.37], [-6.17, -0.88, 15.82], [-4.27, -4.52, 16.25], [-6.86, -2.84, 16.26], [-4.75, -1.66, 17.38], [-6.61, -5.37, 17.39], [-5.44, -3.62, 17.82], [-8.54, -0.64, 18.27], [-8.72, -4.9, 19.0], [-7.79, -1.5, 19.41], [-6.12, -3.49, 19.82], [-7.05, -2.36, 20.55], [-4.7, -4.77, 21.0], [-8.24, -3.02, 21.43], [-6.12, -1.34, 21.44], [-8.71, -0.14, 22.44], [-5.82, -3.9, 22.65], [-4.68, -2.1, 23.0], [-7.07, -4.6, 23.43], [-7.93, -3.44, 24.18], [-6.48, -5.71, 24.46], [-5.22, -1.7, 25.06], [-6.37, -0.72, 25.74], [-8.68, -3.09, 26.13], [-7.31, -1.64, 26.7], [-5.0, -4.82, 26.45], [-10.73, -5.01, 7.11], [-4.39, -2.76, 6.89], [-3.0, -1.39, 7.58], [-9.99, -3.75, 7.83], [-1.68, -2.75, 8.58], [-9.03, -4.34, 9.01], [-3.66, -1.13, 9.54], [-3.8, -5.31, 10.19], [-2.2, -2.4, 10.65], [-1.1, -0.57, 10.98], [-2.9, -4.34, 11.15], [-10.19, -3.16, 12.2], [-3.37, -1.48, 12.21], [-10.88, -5.12, 12.64], [-9.27, -2.14, 13.09], [-0.78, -1.01, 13.82], [-3.82, -3.0, 14.23], [-2.15, -4.99, 14.64], [-3.08, -3.86, 15.37], [-1.47, -0.88, 15.82], [-8.97, -4.52, 16.25], [-2.15, -2.84, 16.26], [-9.46, -1.66, 17.38], [-1.9, -5.37, 17.39], [-10.14, -3.62, 17.82], [-3.83, -0.64, 18.27], [-4.02, -4.9, 19.0], [-3.09, -1.5, 19.41], [-1.42, -3.49, 19.82], [-2.34, -2.36, 20.55], [-9.41, -4.77, 21.0], [-3.54, -3.02, 21.43], [-1.42, -1.34, 21.44], [-4.0, -0.16, 22.46], [-10.54, -3.89, 22.64], [-9.37, -2.1, 22.97], [-2.37, -4.56, 23.44], [-3.27, -3.41, 24.19], [-1.75, -5.62, 24.51], [-9.92, -1.8, 24.99], [-1.58, -0.78, 25.73], [-3.98, -3.02, 26.16], [-2.42, -1.76, 26.74], [-9.5, -4.95, 26.47], [-5.29, -10.41, 7.11], [-8.36, -8.15, 6.89], [-6.97, -6.78, 7.58], [-4.55, -9.14, 7.83], [-5.65, -8.14, 8.58], [-3.59, -9.73, 9.01], [-7.63, -6.52, 9.54], [-7.77, -10.7, 10.19], [-6.17, -7.8, 10.65], [-5.07, -5.96, 10.98], [-6.87, -9.73, 11.15], [-4.75, -8.55, 12.2], [-7.34, -6.87, 12.21], [-5.44, -10.51, 12.64], [-3.83, -7.53, 13.09], [-4.75, -6.4, 13.82], [-7.79, -8.39, 14.23], [-6.12, -10.38, 14.64], [-7.05, -9.25, 15.37], [-5.44, -6.27, 15.82], [-3.54, -9.91, 16.25], [-6.12, -8.23, 16.26], [-4.02, -7.05, 17.38], [-5.87, -10.76, 17.39], [-4.7, -9.01, 17.82], [-7.8, -6.03, 18.27], [-7.99, -10.29, 19.0], [-7.06, -6.89, 19.41], [-5.39, -8.88, 19.82], [-6.31, -7.75, 20.55], [-3.97, -10.16, 21.0], [-7.51, -8.41, 21.43], [-5.39, -6.73, 21.44], [-7.99, -5.54, 22.46], [-5.06, -9.33, 22.68], [-3.93, -7.49, 23.0], [-6.33, -10.0, 23.44], [-7.19, -8.81, 24.14], [-2.6, -0.26, 24.58], [-4.35, -7.12, 25.07], [-5.53, -6.15, 25.69], [-7.79, -8.54, 26.11], [-6.39, -7.12, 26.69], [-4.06, -10.31, 26.4], [-10.0, -10.41, 7.11], [-3.65, -8.15, 6.89], [-2.26, -6.78, 7.58], [-9.25, -9.14, 7.83], [-10.36, -8.14, 8.58], [-8.29, -9.73, 9.01], [-2.92, -6.52, 9.54], [-12.47, -10.7, 10.19], [-10.88, -7.8, 10.65], [-9.77, -5.96, 10.98], [-11.58, -9.73, 11.15], [-9.46, -8.55, 12.2], [-2.64, -6.87, 12.21], [-10.14, -10.51, 12.64], [-8.54, -7.53, 13.09], [-9.46, -6.4, 13.82], [-3.09, -8.39, 14.23], [-10.83, -10.38, 14.64], [-11.75, -9.25, 15.37], [-10.14, -6.27, 15.82], [-8.24, -9.91, 16.25], [-10.83, -8.23, 16.26], [-8.72, -7.05, 17.38], [-10.58, -10.76, 17.39], [-9.41, -9.01, 17.82], [-3.1, -6.03, 18.27], [-3.29, -10.29, 19.0], [-2.35, -6.89, 19.41], [-10.09, -8.88, 19.82], [-11.02, -7.75, 20.55], [-8.67, -10.16, 21.0], [-2.8, -8.41, 21.43], [-10.09, -6.73, 21.44], [-3.29, -5.53, 22.49], [-9.77, -9.3, 22.64], [-8.64, -7.49, 22.98], [-11.05, -9.96, 23.4], [-11.89, -8.77, 24.13], [-7.29, -0.24, 24.5], [-9.12, -7.21, 25.03], [-10.22, -6.18, 25.7], [-3.07, -8.54, 26.14], [-11.12, -7.08, 26.71], [-8.99, -10.2, 26.5], [-11.24, -8.85, 48.75], [-10.43, -6.15, 49.02], [-10.43, -6.15, 46.18], [-11.24, -8.84, 45.98], [-11.25, -8.85, 43.19], [-10.44, -6.15, 43.19], [-10.44, -6.15, 40.34], [-11.25, -8.85, 40.34], [-11.25, -8.85, 37.49], [-10.44, -6.15, 37.49], [-10.44, -6.15, 34.64], [-11.25, -8.85, 34.64], [-11.42, -8.77, 31.75], [-10.48, -6.18, 31.91], [-10.47, -5.68, 28.74], [-11.75, -9.27, 28.9], [-5.51, -10.64, 48.75], [-4.7, -7.94, 49.02], [-4.69, -7.95, 46.18], [-5.51, -10.64, 45.98], [-5.52, -10.65, 43.19], [-4.71, -7.95, 43.19], [-4.71, -7.95, 40.34], [-5.52, -10.65, 40.34], [-5.52, -10.65, 37.49], [-4.71, -7.95, 37.49], [-4.71, -7.95, 34.64], [-5.52, -10.65, 34.64], [-5.52, -10.67, 31.69], [-4.89, -8.06, 31.8], [-5.13, -7.57, 28.8], [-6.46, -9.81, 28.5], [-5.95, -1.66, 48.75], [-8.37, -9.74, 49.02], [-8.37, -9.74, 46.18], [-5.95, -1.65, 45.98], [-5.96, -1.66, 43.19], [-8.39, -9.75, 43.19], [-8.39, -9.75, 40.34], [-5.96, -1.66, 40.34], [-5.96, -1.66, 37.49], [-8.39, -9.75, 37.49], [-8.39, -9.75, 34.64], [-5.96, -1.66, 34.64], [-6.01, -1.64, 31.67], [-8.48, -9.86, 31.77], [-9.09, -9.4, 29.04], [-5.02, -2.34, 28.72], [-9.62, -3.45, 48.75], [-8.81, -0.76, 49.02], [-8.81, -0.76, 46.18], [-9.62, -3.45, 45.98], [-9.63, -3.46, 43.19], [-8.83, -0.76, 43.19], [-8.83, -0.76, 40.34], [-9.63, -3.46, 40.34], [-9.63, -3.46, 37.49], [-8.83, -0.76, 37.49], [-8.83, -0.76, 34.64], [-9.63, -3.46, 34.64], [-9.53, -3.52, 31.78], [-8.8, -0.74, 31.81], [-7.41, -0.99, 29.05], [-9.36, -2.95, 28.88], [-3.89, -5.25, 48.75], [-3.08, -2.55, 49.02], [-3.08, -2.55, 46.18], [-3.89, -5.25, 45.98], [-3.9, -5.26, 43.19], [-3.09, -2.56, 43.19], [-3.09, -2.56, 40.34], [-3.9, -5.26, 40.34], [-3.9, -5.26, 37.49], [-3.09, -2.56, 37.49], [-3.09, -2.56, 34.64], [-3.9, -5.26, 34.64], [-3.93, -5.23, 31.92], [-2.88, -2.5, 31.75], [-2.26, -1.48, 29.16], [-3.6, -5.54, 29.28], [-7.57, -7.05, 48.75], [-6.76, -4.35, 49.02], [-6.75, -4.35, 46.18], [-7.56, -7.05, 45.98], [-7.58, -7.05, 43.19], [-6.77, -4.36, 43.19], [-6.77, -4.36, 40.34], [-7.58, -7.05, 40.34], [-7.58, -7.05, 37.49], [-6.77, -4.36, 37.49], [-6.77, -4.36, 34.64], [-7.58, -7.05, 34.64], [-7.63, -7.04, 31.89], [-6.7, -4.23, 31.76], [-6.31, -4.76, 28.62], [-8.08, -6.67, 29.23]], "largest_force_eV_per_A": 0.055}, "notes_on_the_results": {"warnings": ["The joined cell has rearranged, moving an atom of Ag in AgBr by 1.4 Å, and another search could end elsewhere.", "Alone, the slab of AgBr has rearranged, moving an atom of Ag by 1.3 Å. Its bare levels are that slab's, and the work is measured against it."]}, "run_times": ["structure search with the learned potential PET-MAD and D3 (272 atoms): 1,145 s on 16 vCPUs (AMD EPYC).", "r²SCAN+rVV10 potentials and edges of a bulk crystal in our DFT code, 2 runs (2 to 11 atoms): 5 to 7 s each on 16 vCPUs (AMD EPYC).", "HSE06 band edges of a bulk crystal in our DFT code, 2 runs (2 to 11 atoms): 5 to 8 s each on 16 vCPUs (AMD EPYC).", "r²SCAN+rVV10 relaxation of a slab in our DFT code, 3 runs (96 to 272 atoms): 178 to 1,817 s each on 16 vCPUs (Intel Xeon).", "r²SCAN+rVV10 single point of a slab in our DFT code (272 atoms): 549 s on 60 vCPUs (Intel Xeon).", "r²SCAN+rVV10 single point of a slab in our DFT code, 2 runs (96 to 176 atoms): 140 to 145 s each on 16 vCPUs (Intel Xeon)."]}